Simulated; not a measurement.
{"material": "P6₃/mcm Ti₅Si₃(10-10) on F-43m InP(110)", "family": "metals on semiconductors and insulators", "design": {"substrate": "InP", "film": "Ti5Si3", "fit": 1}, "method": "One abrupt interface between two stoichiometric slabs in vacuum, at 0 K, with the film strained to the substrate. Indices are on the axes of each space group's standard setting. Each crystal was relaxed beforehand in r²SCAN+rVV10 in VASP. The learned potential PET-MAD ranked its faces and endings, and with D3 chose the arrangement, and but for magnetic metals and some other magnets set the film's thinning and inner displacements and each slab's far face, which DFT holds as they are. r²SCAN+rVV10 in our DFT code (PAW, 480 eV, dipole correction) relaxed up to 6 Å on each side of the interface, and the same atoms of each slab alone, for up to three pairs of endings. The values are those of the pair with the highest work of separation less the cost of its two cuts, which is the potential's less what the bare slabs gain in DFT. Band edges are those of the unstrained bulk crystals in HSE06, plus any spin–orbit shift from r²SCAN in VASP, lined up by the atoms' potentials in each slab's middle, and followed to the interface along any field there.", "check_against_measurements": {"summary": "The barriers were compared with published measurements on 249 pairs, whatever face was measured and with a pair's two barriers related by its measured gap, and were 0.45 eV off for electrons and 0.53 for holes (root mean square), with the largest misses on wide gaps. Their differences between two substrates under one metal beat predicting none, though for electrons only narrowly without the gaps of over 5 eV, but those between two metals on one substrate didn't: they were 0.44 eV off against 0.38, though 70% of those measured at 0.2 eV or more had the right sign. The works were compared with those of 62 pairs, mostly from liquid drops on ceramics or glass and then raised by 28% (the median by which the solid metals' calculated surface energies exceed their liquids' measured surface tensions), and were 0.76 J/m² too high on average, most of all on nitrides, SiC and diamond, and their differences were worse than predicting none (1.04 against 0.54 J/m²). The dipole is unchecked. Where two metals' barriers were calculated to differ by 0.65 eV or more, the measured difference was typically a third of that, so a ranking of metals is the calculation's, and may not hold in real contacts. The 25 electron barriers that were calculated at 0.6 eV or less, with 1.5 eV or more for holes, were 0.5 eV too low on average. About a fifth of the library was added after this comparison: most of its magnets, ordered alloys and semimetals, every crystal of over 24 atoms, and those with Pr, Nd or a noble gas. Eleven electron barriers with those metals, seven of them Cr's, were then 0.77 eV off, or 0.43 without Cr on BN, which was 2.2 eV too low. Three more were stopped unfinished.", "properties": {"electron barrier": {"bar": "missed, with an error in a change of substrate of 0.63 eV, against a bar of 0.40 and 1.31 for predicting no change", "least_change_taken_as_resolved": "0.65 eV"}, "hole barrier": {"bar": "missed, with an error in a change of substrate of 0.80 eV, against a bar of 0.40 and 1.71 for predicting no change", "least_change_taken_as_resolved": "0.8 eV"}}, "failed": {"a barrier's change between two metals on one substrate": "an error of 0.44 eV, against a bar of 0.40 and 0.38 for predicting no change", "work of separation": "an error in a change of 1.04 J/m², against a bar of 0.45 and 0.54 for predicting no change"}}, "known_limit": "Against measurements of liquid metals on crystals with a gap, this method's works of separation did worse than predicting no change. They are those of ideal, clean faces, and can be many times the measured ones, above all on diamond, SiC and nitrides. Our DFT code often warns that a k-mesh, which is shifted off Γ, lacks the crystal's symmetry. For 107 bulk crystals with that warning, the HSE06 gaps were within 0.1 eV of VASP's. Its effect on the slabs is untested.", "warnings": ["Nothing tests how far the two crystals would react in time, or whether this interface could be grown. Other faces, endings or oxygen contents can give very different values."], "caution": "Some of these results are doubtful; see the notes after them.", "substrate": {"formula": "InP", "space_group": "F-43m", "lattice_lengths_A": [5.886, 5.886, 5.886], "face": "(110)", "cells_in_the_ending": 1, "outer_planes_before_relaxing": "InP, InP at 2.1 Å", "on_the_relaxed_bare_face": "each element's outermost atom lies at a depth of 0.0 Å for P and 0.7 Å for In", "hse06_gap_eV": 1.38, "r2scan_rvv10_gap_without_spin_orbit_coupling_eV": 1.06, "spin_orbit_coupling_included": true, "bare_ionisation_energy_eV": 5.61, "bare_electron_affinity_eV": 4.23}, "film": {"formula": "Ti5Si3", "space_group": "P6_3/mcm", "lattice_lengths_A": [7.44, 7.44, 5.104], "face": "(10-10)", "cells_in_the_ending": 1, "outer_planes_before_relaxing": "Ti₂, Ti₂ at 0.5 Å, Si₂ at 0.9 Å, Si₂ at 2.3 Å", "on_the_relaxed_bare_face": "each element's outermost atom lies at a depth of 0.0 Å for Ti and 0.7 Å for Si", "note": "The lattice lengths are the unstrained crystal's, and the bare levels the strained film's.", "bare_work_function_eV": 3.93}, "fit": "2 cells of Ti₅Si₃(10-10) on 3 of InP(110), with [1-210] along [1-1-2], in 73.5 Å² and 130 atoms; the film is strained by −0.1% and −3.1% in the plane and +1.4% along its normal", "values": {"electron_barrier_eV": 0.41, "hole_barrier_eV": 0.97, "work_of_separation_J_per_m2": 2.79, "shortest_distance_across_A": 2.43, "interface_dipole_eV": -0.71}, "standard_errors": {}, "definitions": {"electron_barrier_eV": "The substrate's conduction edge less the Fermi level.", "hole_barrier_eV": "The Fermi level less the substrate's valence edge.", "work_of_separation_J_per_m2": "The energy to part the interface into two relaxed slabs, with the film still strained.", "shortest_distance_across_A": "The shortest distance between an atom of the substrate and one of the film.", "interface_dipole_eV": "How far joining raises the film's levels against the substrate's, from where a common vacuum level puts them."}, "search": ["the learned potential PET-MAD, with D3's dispersion, relaxed 30 placings of 3 pairs of endings, and has a work of separation of 2.60 J/m² for this one", "InP ends, before relaxing and in one cell of its face, in InP, InP at 2.1 Å", "Ti₅Si₃ ends, before relaxing and in one cell of its face, in Ti₂, Ti₂ at 0.5 Å, Si₂ at 0.9 Å, Si₂ at 2.3 Å"], "other_endings": ["in the same DFT with Ti₅Si₃ ending in Si₂, Ti₂ at 0.4 Å, Ti₂ at 0.9 Å, Ti₂Si₂ at 2.5 Å, which ranks 0.95 J/m² behind: electron barrier −0.12 eV, hole barrier 1.51 eV, dipole +0.54 eV and work of separation 1.79 J/m², with a bare work function of 4.65 eV for Ti₅Si₃ and Si–P nearest across (its joined cell's furthest atom, of In, moved 1.40 Å; less sure, for charge in r²SCAN's own bands, a negative barrier, a rearranged joined cell and the start of a reaction or of mixing)", "in the same DFT with Ti₅Si₃ ending in Ti₂Si₂, Ti₂ at 1.6 Å, Ti₂ at 2.1 Å, Si₂ at 2.5 Å, which ranks 1.21 J/m² behind: electron barrier 0.24 eV, hole barrier 1.15 eV, dipole −0.47 eV and work of separation 1.59 J/m², with a bare work function of 3.99 eV for Ti₅Si₃ and Si–P nearest across (its joined cell's furthest atom, of In, moved 0.96 Å)"], "bonding": "shortest distance across 2.43 Å (Ti–P, the film's atom first); contacts within 1.17 times their covalent radii and 0.7 Å of both atoms' shortest: Ti–P 10.9 per nm² at 2.43–2.63 Å, Ti–In 9.5 per nm² at 2.73–3.24 Å, Si–In 1.4 per nm² at 2.82 Å", "structure": {"cell_A": [[4.162, 5.886, 0.0], [-8.324, 5.886, 0.0], [0.0, 0.0, 48.0]], "symbols": "In P In P In P In P In P In P In P In P In P In P In P In P In P In P In P In P In P In P In P In P In P In P In P In P In P In P In P In P In P In P In P In P In P Ti Ti Si Si Ti Ti Ti Ti Si Si Si Si Ti Ti Ti Ti Ti Ti Si Si Ti Ti Ti Ti Si Si Si Si Ti Ti Ti Ti Ti Ti Si Si Ti Ti Ti Ti Si Si Si Si Ti Ti Ti Ti Ti Ti Si Si Ti Ti Ti Ti Si Si Si Si Ti Ti Ti Ti", "substrate_atoms": 66, "positions_from_the_learned_potential_A": [[-4.16, 5.47, 7.49], [-2.08, 10.12, 6.83], [-2.08, 8.82, 9.05], [-4.16, 7.35, 9.15], [-4.16, 5.87, 11.24], [-2.08, 10.27, 11.18], [-2.08, 8.83, 13.29], [-4.16, 7.36, 13.29], [-4.16, 5.89, 15.37], [-2.08, 10.3, 15.37], [-2.08, 8.83, 17.45], [-4.16, 7.36, 17.45], [-4.16, 5.89, 19.53], [-2.08, 10.3, 19.53], [-2.08, 8.83, 21.61], [-4.16, 7.36, 21.61], [-4.19, 5.89, 23.67], [-2.08, 10.27, 23.71], [-2.1, 8.75, 25.76], [-4.19, 7.3, 25.78], [-4.13, 5.96, 27.97], [-1.84, 9.97, 27.95], [-4.16, 11.35, 7.49], [2.08, 4.23, 6.83], [-6.24, 8.82, 9.05], [0.0, 1.47, 9.15], [-4.16, 11.75, 11.24], [2.08, 4.38, 11.18], [2.08, 2.94, 13.29], [0.0, 1.47, 13.29], [0.0, 0.0, 15.37], [2.08, 4.41, 15.37], [2.08, 2.94, 17.45], [0.0, 1.47, 17.45], [0.0, 0.0, 19.53], [2.08, 4.41, 19.53], [2.08, 2.94, 21.61], [0.0, 1.47, 21.61], [-4.16, 11.72, 23.63], [2.09, 4.39, 23.72], [-6.24, 8.83, 25.83], [-0.03, 1.56, 25.59], [-0.12, 0.51, 27.84], [1.73, 3.91, 28.17], [-0.0, 5.47, 7.49], [-2.08, 4.23, 6.83], [-2.08, 2.93, 9.05], [0.0, 7.35, 9.15], [0.0, 5.87, 11.24], [-2.08, 4.38, 11.18], [-2.08, 2.94, 13.29], [-0.0, 7.36, 13.29], [0.0, 5.89, 15.37], [-2.08, 4.41, 15.37], [-2.08, 2.94, 17.45], [-0.0, 7.36, 17.45], [0.0, 5.89, 19.53], [-2.08, 4.41, 19.53], [-2.08, 2.94, 21.61], [-0.0, 7.36, 21.61], [0.02, 5.87, 23.66], [-2.1, 4.46, 23.69], [-2.11, 3.03, 25.78], [0.03, 7.33, 25.73], [0.31, 6.33, 28.07], [-1.89, 4.09, 28.12], [-4.2, 4.65, 41.03], [0.02, 6.2, 41.03], [-2.7, 6.77, 41.17], [-1.48, 4.08, 41.17], [-1.59, 8.34, 39.55], [-2.59, 2.51, 39.55], [-0.01, 3.95, 39.0], [-2.09, 5.43, 39.01], [0.22, 6.5, 38.58], [-4.41, 4.35, 38.58], [-2.32, 7.31, 37.2], [-1.86, 3.54, 37.2], [2.07, 6.9, 36.78], [-0.01, 8.37, 36.78], [-0.52, 5.45, 36.29], [-3.67, 5.41, 36.29], [-2.12, 7.57, 34.66], [-2.05, 3.3, 34.63], [-4.8, 3.84, 34.65], [0.62, 7.02, 34.66], [-3.66, 5.44, 33.07], [-0.52, 5.42, 33.1], [2.07, 6.9, 32.49], [0.01, 8.37, 32.53], [-1.84, 3.58, 32.05], [-2.24, 7.27, 32.12], [-4.35, 4.34, 30.78], [0.18, 6.44, 30.81], [-0.04, 3.93, 30.06], [-2.12, 5.47, 30.14], [-2.58, 2.49, 29.84], [-1.6, 8.35, 29.83], [-0.04, 1.71, 41.03], [-4.15, 9.15, 41.03], [1.46, 3.83, 41.17], [-5.65, 7.02, 41.17], [2.57, 5.4, 39.55], [-6.76, 5.45, 39.55], [-4.17, 6.9, 39.0], [-6.25, 8.37, 39.01], [-3.94, 9.44, 38.58], [-0.25, 1.41, 38.58], [1.84, 4.37, 37.2], [-6.03, 6.49, 37.2], [-2.09, 9.84, 36.78], [-4.17, 11.31, 36.78], [-4.68, 8.39, 36.29], [0.49, 2.46, 36.29], [2.02, 4.61, 34.63], [-6.23, 6.24, 34.66], [-0.63, 0.89, 34.66], [-3.56, 9.96, 34.64], [0.47, 2.48, 33.07], [-4.68, 8.38, 33.06], [-2.09, 9.84, 32.47], [-4.2, 11.31, 32.51], [-6.1, 6.54, 32.13], [1.79, 4.33, 32.06], [-0.22, 1.46, 30.72], [-3.97, 9.45, 30.7], [-4.17, 6.92, 30.58], [-6.25, 8.35, 30.15], [-6.68, 5.44, 29.85], [2.53, 5.4, 29.89]], "relaxed_positions_A": [[-4.16, 5.47, 7.49], [-2.08, 10.12, 6.83], [-2.08, 8.82, 9.05], [-4.16, 7.35, 9.15], [-4.16, 5.87, 11.24], [-2.08, 10.27, 11.18], [-2.08, 8.83, 13.29], [-4.16, 7.36, 13.29], [-4.16, 5.89, 15.37], [-2.08, 10.3, 15.37], [-2.08, 8.83, 17.45], [-4.16, 7.36, 17.45], [-4.16, 5.89, 19.53], [-2.08, 10.3, 19.53], [-2.08, 8.83, 21.61], [-4.16, 7.36, 21.61], [-4.19, 5.89, 23.68], [-2.08, 10.27, 23.71], [-2.11, 8.78, 25.78], [-4.2, 7.33, 25.76], [-4.2, 6.12, 27.99], [-1.75, 9.96, 27.98], [-4.16, 11.35, 7.49], [2.08, 4.23, 6.83], [-6.24, 8.82, 9.05], [0.0, 1.47, 9.15], [-4.16, 11.75, 11.24], [2.08, 4.38, 11.18], [2.08, 2.94, 13.29], [0.0, 1.47, 13.29], [0.0, 0.0, 15.37], [2.08, 4.41, 15.37], [2.08, 2.94, 17.45], [0.0, 1.47, 17.45], [0.0, 0.0, 19.53], [2.08, 4.41, 19.53], [2.08, 2.94, 21.61], [0.0, 1.47, 21.61], [-4.16, 11.73, 23.64], [2.09, 4.4, 23.7], [-6.26, 8.85, 25.8], [-0.03, 1.55, 25.6], [-0.06, 0.48, 27.84], [1.72, 3.89, 28.19], [-0.0, 5.47, 7.49], [-2.08, 4.23, 6.83], [-2.08, 2.93, 9.05], [0.0, 7.35, 9.15], [0.0, 5.87, 11.24], [-2.08, 4.38, 11.18], [-2.08, 2.94, 13.29], [0.0, 7.36, 13.29], [0.0, 5.89, 15.37], [-2.08, 4.41, 15.37], [-2.08, 2.94, 17.45], [0.0, 7.36, 17.45], [0.0, 5.89, 19.53], [-2.08, 4.41, 19.53], [-2.08, 2.94, 21.61], [0.0, 7.36, 21.61], [0.02, 5.88, 23.67], [-2.09, 4.46, 23.68], [-2.1, 3.04, 25.8], [0.03, 7.35, 25.73], [0.49, 6.33, 28.01], [-1.8, 4.09, 28.15], [-4.21, 4.64, 41.08], [0.01, 6.19, 41.08], [-2.71, 6.76, 41.22], [-1.49, 4.07, 41.22], [-1.6, 8.33, 39.6], [-2.6, 2.5, 39.6], [-0.02, 3.94, 39.05], [-2.1, 5.42, 39.06], [0.21, 6.49, 38.63], [-4.42, 4.34, 38.63], [-2.33, 7.3, 37.25], [-1.87, 3.53, 37.25], [2.06, 6.89, 36.83], [-0.02, 8.36, 36.83], [-0.53, 5.44, 36.34], [-3.68, 5.4, 36.34], [-2.11, 7.56, 34.7], [-2.07, 3.28, 34.67], [-4.8, 3.84, 34.69], [0.62, 6.99, 34.7], [-3.68, 5.44, 33.12], [-0.52, 5.4, 33.14], [2.05, 6.89, 32.49], [0.0, 8.35, 32.57], [-1.89, 3.59, 32.08], [-2.25, 7.25, 32.15], [-4.32, 4.32, 30.81], [0.15, 6.43, 30.81], [-0.04, 3.91, 30.1], [-2.14, 5.45, 30.14], [-2.57, 2.48, 29.88], [-1.63, 8.37, 29.87], [-0.05, 1.69, 41.08], [-4.16, 9.14, 41.08], [1.45, 3.82, 41.22], [-5.66, 7.01, 41.22], [2.56, 5.39, 39.6], [-6.77, 5.44, 39.6], [-4.18, 6.89, 39.05], [-6.26, 8.36, 39.06], [-3.95, 9.43, 38.63], [-0.26, 1.4, 38.63], [1.83, 4.36, 37.25], [-6.04, 6.48, 37.25], [-2.1, 9.83, 36.83], [-4.18, 11.3, 36.83], [-4.69, 8.38, 36.34], [0.48, 2.45, 36.34], [2.02, 4.61, 34.68], [-6.25, 6.22, 34.7], [-0.65, 0.89, 34.69], [-3.57, 9.94, 34.69], [0.46, 2.49, 33.11], [-4.7, 8.36, 33.1], [-2.1, 9.83, 32.51], [-4.22, 11.3, 32.54], [-6.13, 6.53, 32.17], [1.78, 4.32, 32.09], [-0.2, 1.44, 30.76], [-3.98, 9.44, 30.76], [-4.19, 6.9, 30.61], [-6.24, 8.34, 30.18], [-6.68, 5.42, 29.9], [2.55, 5.39, 29.91]], "largest_force_eV_per_A": 0.036}, "notes_on_the_results": {"warnings": ["The crystals have begun to react or mix, and the values include that. These atoms have lost at least half of their shortest bonds to their own crystal, and are bonded to the other: 1 In of InP (from P to Ti)."]}, "run_times": ["structure search with the learned potential PET-MAD and D3 (130 atoms): 379 s on 16 vCPUs (AMD EPYC).", "r²SCAN+rVV10 potentials and edges of a bulk crystal in our DFT code (2 atoms): 13 s on 16 vCPUs (Intel Xeon).", "HSE06 band edges of a bulk crystal in our DFT code (2 atoms): 19 s on 16 vCPUs (Intel Xeon).", "r²SCAN+rVV10 relaxation of a slab in our DFT code, 7 runs (64 to 130 atoms): 36 to 333 s each on 16 vCPUs (AMD EPYC, Intel Xeon).", "r²SCAN+rVV10 single point of a slab in our DFT code, 3 runs (130 atoms): 201 to 229 s each on 60 vCPUs (AMD EPYC).", "r²SCAN+rVV10 single point of a slab in our DFT code, 4 runs (64 to 66 atoms): 42 to 269 s each on 16 vCPUs (AMD EPYC, Intel Xeon)."]}